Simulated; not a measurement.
{"formula": "Sc3Mn3Ge2Si", "space_group": "P-62m", "property": "Bader charges", "method": {"name": "r²SCAN, with Bader's analysis of the density", "program": "our DFT code", "known_error": "In our tests on over 100 crystals, our DFT code's and VASP's mean charges of an element differed by 0.01 e in the median, and by about 0.3 e at most, in perchlorates, where our DFT code's match a calculation with all the electrons."}, "notes": ["A Bader charge is not an oxidation state: in a salt it's usually smaller, and in an alloy it also counts how the atoms share the space.", "Our own script averages the atoms' charges, and gives any maximum of the density on a bond between two like atoms of a non-metal or metalloid to those atoms.", "Electrons between the atoms, as in an electride, count as an atom's unless the density has a maximum there.", "The remaining notes are on the crystal's structure and ground state.", "A non-collinear magnetic order, of which none was calculated, may be lower.", "r²SCAN can give a metal moments that are too large, or that the real one lacks, and can choose the wrong order.", "r²SCAN's large moments on Mn made several metals' volumes over 5% too large in our tests."], "caution": "The crystal's structure or ground state is in some doubt; see the notes after the results.", "structure": {"cell": {"a": 6.671, "c": 3.944}, "sites": [["Sc", "3f", 0.418, 0, 0], ["Mn", "3g", 0.7644, 0, 0.5], ["Ge", "2d", "1/3", "2/3", 0.5], ["Si", "1a", 0, 0, 0]], "relaxed_in": "r²SCAN", "starting_structure": "a guess, made by putting other elements into another crystal's structure, and relaxing or resizing it with learned potentials"}, "values": {"mean_charges_e": {"Sc": 1.52, "Mn": 0.15, "Ge": -1.78, "Si": -1.45}, "mean_basin_volumes_Å3": {"Sc": 11.4, "Mn": 15.2, "Ge": 25.5, "Si": 21.4}}, "ground_state": {"method": "r²SCAN", "program": "our DFT code", "energy_above_hull_meV_per_atom": 0, "magnetic_order": "antiferromagnetic"}, "notes_on_the_results": {"notes": ["The remaining notes are on the crystal's structure and ground state.", "In its magnetic order, a distortion strains the crystal by up to 0.4% and shifts atoms by up to 0.03 Å, which is averaged out in the structure that is given."]}, "run_times": {"this_property": ["Our DFT code, r²SCAN single point with Bader charges (18 atoms, 324 k-points, spin-polarised): 1.7 min on 16 vCPUs (AMD EPYC)."]}}